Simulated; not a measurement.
{"property": "segregation of a dopant, solute or vacancy to a planar fault", "host": "W", "host_structure": "bcc", "fault": "coherent twin boundary on (1 1 2)", "guest": "Pd on a site of W", "series": ["Guests on sites of W at the coherent twin boundary on (1 1 2) in bcc W"], "definition": "A segregation energy is that of the cell with the guest at a site, less that with it at the reference, 9.1 Å from the fault's middle. A negative one means that the fault binds the guest. The crystal is mirrored across the boundary.", "method": "r²SCAN, with plane waves and PAW, in a fixed periodic cell of 168 sites, in which the faults lie 18 Å apart and the guest 9.0 Å from its images. The learned potential PET-MAD, which knows no charge, relaxed 15 starts, with the guest or its neighbours pushed off each site. r²SCAN relaxed every atom, from each ideal site, keeping each start's symmetry, with each grain's centre held sideways, and also the joint centre of the two twin planes. The plane waves faded out smoothly about a cutoff of 390 eV, with Gaussian smearing of 0.2 eV, and energies are taken to zero width. It was relaxed on 4×4×1 k-points, and its energy is on 7×7×2. The DFT code's search for lower electronic states ran on each final structure, on the coarser mesh, and included magnetic ones. PBEsol and RPBE repeated the main sites as single points on r²SCAN's structures, at 360 and 360 eV. The structures were scaled by 0.995 for PBEsol and 1.009 for RPBE, which brings the pure host to that functional's own volume. There is no spin–orbit coupling, and no vibration or temperature. Neighbours are listed out to 3.35 Å, or to 1.22 times the nearest one's distance if that is more.", "known_errors": "These segregation energies haven't been checked against measurements. Wider or longer cells, or denser k-meshes, moved the energies of ten substitutional solutes in nonmagnetic elemental metals by 0.005 eV (5%) on average, and at most by 0.02. Larger cells weren't tried in compounds. A search with three times the starts and no symmetry changed one of 13 cases drawn at random, none of them an interstitial, by over 0.01 eV. That was Ni in TiN, by 0.06, which can leave its site in several directions. A metal's expansion is an estimate, corrected by the finer mesh's stress and a guessed stiffness, and can differ by 0.05 Å from its relaxed structure's.", "segregation_energy_on_the_site_nearest_the_fault's_middle_eV": {"r2SCAN": -0.481, "PBEsol": -0.441, "RPBE": -0.423}, "agreement": "The methods agree on the sign. They span 0.058, or 13% of their mean size.", "lowest_site_near_the_fault": {"height_ang": -1.37, "segregation_energy_eV": {"r2SCAN": -0.755, "PBEsol": -0.696, "RPBE": -0.678}}, "sites": [{"height_ang": 0.0, "segregation_energy_eV": {"r2SCAN": -0.481, "PBEsol": -0.441, "RPBE": -0.423}, "r2SCAN": {"without_the_guest": {"neighbours_ang": "2 W at 2.744, 6 W at 2.787, 4 W at 3.190, 2 W at 3.215", "bader_charge_e": 0.02}, "neighbours_ang": "1 W at 2.757, 2 W at 2.771, 4 W at 2.816, 1 W at 2.865, 4 W at 3.117, 2 W at 3.242", "move_off_the_site_ang": 0.07, "bader_charge_e": -0.77, "segregation_on_the_coarser_mesh_eV": -0.488}}, {"height_ang": -1.37, "segregation_energy_eV": {"r2SCAN": -0.755, "PBEsol": -0.696, "RPBE": -0.678}, "r2SCAN": {"without_the_guest": {"neighbours_ang": "1 W at 2.721, 2 W at 2.729, 3 W at 2.743, 2 W at 2.788, 1 W at 3.154, 2 W at 3.161, 2 W at 3.190", "bader_charge_e": -0.02}, "neighbours_ang": "1 W at 2.697, 2 W at 2.730, 1 W at 2.748, 1 W at 2.760, 1 W at 2.816, 2 W at 2.842, 1 W at 3.078, 2 W at 3.129, 2 W at 3.142", "move_off_the_site_ang": 0.06, "bader_charge_e": -0.8, "segregation_on_the_coarser_mesh_eV": -0.766}}, {"height_ang": -2.63, "segregation_energy_eV": {"r2SCAN": -0.167}, "r2SCAN": {"without_the_guest": {"neighbours_ang": "2 W at 2.729, 3 W at 2.743, 2 W at 2.752, 1 W at 2.785, 4 W at 3.163, 1 W at 3.172, 1 W at 3.215", "bader_charge_e": 0.0}, "neighbours_ang": "1 W at 2.734, 2 W at 2.766, 2 W at 2.772, 2 W at 2.791, 1 W at 2.818, 2 W at 3.083, 1 W at 3.122, 2 W at 3.161, 1 W at 3.232", "move_off_the_site_ang": 0.05, "bader_charge_e": -0.77, "segregation_on_the_coarser_mesh_eV": -0.182}}, {"height_ang": -7.81, "segregation_energy_eV": {"r2SCAN": 0.017}, "r2SCAN": {"without_the_guest": {"neighbours_ang": "7 W at 2.745, 1 W at 2.749, 6 W at 3.170", "bader_charge_e": 0.0}, "neighbours_ang": "7 W at 2.775, 1 W at 2.781, 4 W at 3.133, 2 W at 3.136", "move_off_the_site_ang": 0.0, "bader_charge_e": -0.77, "segregation_on_the_coarser_mesh_eV": 0.02}}, {"height_ang": -9.11, "role": "the reference", "stands_at_eV": 0.0, "r2SCAN": {"without_the_guest": {"neighbours_ang": "8 W at 2.745, 6 W at 3.169", "bader_charge_e": 0.0}, "neighbours_ang": "8 W at 2.776, 6 W at 3.133", "move_off_the_site_ang": 0.0, "bader_charge_e": -0.77}}], "relaxation_volume_at_the_reference_from_the_cell's_pressure_r2SCAN_ang3": -0.6, "clean_fault_r2SCAN": {"energy_mJ_per_m2": 827, "expansion_along_the_normal_ang": 0.09, "volume_for_each_site_ang3": 16.0}, "perfect_crystal_r2SCAN": {"space_group": "Im-3m (229)", "unstrained_cell_to_which_the_indices_refer": {"a_ang": 3.169, "b_ang": 3.169, "c_ang": 3.169, "alpha": 90.0, "beta": 90.0, "gamma": 90.0}, "bulk_modulus_at_fixed_shape_and_sites_GPa": 319}, "structures_r2SCAN": {"about": "The atoms are those nearest the guest, in Å from it, with z along the fault's normal.", "cell_ang": [[0.0, -8.963, 0.0], [8.233, 4.482, 0.0], [0.0, 0.0, 36.425]], "at_a_height_of_0.0_ang": ["Pd 0.000 0.000 0.000", "W -2.757 0.000 0.000", "W -0.811 0.000 -2.650", "W -0.811 0.000 2.650", "W 1.027 -2.243 -1.358", "W 1.027 -2.243 1.358", "W 1.027 2.243 -1.358", "W 1.027 2.243 1.358", "W 2.865 0.000 0.000", "W -1.716 2.224 -1.351", "W -1.716 2.224 1.351", "W -1.716 -2.224 -1.351", "W -1.716 -2.224 1.351", "W 1.910 0.000 -2.619", "W 1.910 0.000 2.619", "W -3.566 0.000 -2.625", "W -3.566 0.000 2.625", "W 0.092 4.482 0.000", "W 0.100 -2.239 -3.933", "W 0.100 -2.239 3.933", "W 0.100 2.239 -3.933", "W 0.100 2.239 3.933", "W 3.757 -2.237 -1.374", "W 3.757 -2.237 1.374", "W 3.757 2.237 -1.374", "W 3.757 2.237 1.374"], "at_the_reference": ["Pd 0.000 0.000 0.000", "W 2.775 0.000 0.000", "W -2.775 0.000 0.000", "W -0.926 2.267 1.306", "W 0.926 2.267 -1.306", "W -0.926 -2.267 1.306", "W 0.926 -2.267 -1.306", "W -0.924 0.000 -2.619", "W 0.924 0.000 2.619", "W -1.806 0.000 2.559", "W 1.806 0.000 -2.559", "W -1.809 2.216 -1.279", "W 1.809 2.216 1.279", "W -1.809 -2.216 -1.279", "W 1.809 -2.216 1.279", "W -3.656 -2.239 1.295", "W 3.656 2.239 -1.295", "W -3.656 2.239 1.295", "W 3.656 -2.239 -1.295", "W 0.000 -4.482 0.000", "W 3.662 0.000 2.587", "W -3.662 0.000 -2.587", "W 0.007 2.240 3.885", "W -0.007 2.240 -3.885", "W 0.007 -2.240 3.885", "W -0.007 -2.240 -3.885"]}, "run_times": ["r²SCAN relaxation of the perfect crystal, in the DFT code (1 atoms): 11 s on 8 vCPUs (AMD EPYC).", "a search of a boundary's structures on the learned potential PET-MAD (28 atoms): 39 s on 16 vCPUs (Intel Xeon).", "r²SCAN relaxation of a fault, with single points of it and of the perfect crystal, in the DFT code (28 atoms): 978 s on 16 vCPUs (AMD EPYC).", "a search of a guest's sites and forms on the learned potential PET-MAD (168 atoms): 70 s on 16 vCPUs (AMD EPYC).", "r²SCAN runs of the wide cell without a guest, in the DFT code, 2 runs (168 atoms): 141 to 742 s each on 16 vCPUs (AMD EPYC).", "r²SCAN relaxation and single point of a guest at one site, in the DFT code, 5 runs (168 atoms): 1,489 to 2,022 s each on 32 vCPUs (AMD EPYC).", "PBEsol search for the perfect crystal's volume, in the DFT code (1 atoms): 5 s on 8 vCPUs (AMD EPYC).", "PBEsol single points on r²SCAN's structures, in the DFT code, 3 runs (168 atoms): 1,389 to 1,864 s each on 16 vCPUs (AMD EPYC).", "RPBE search for the perfect crystal's volume, in the DFT code (1 atoms): 5 s on 8 vCPUs (AMD EPYC).", "RPBE single points on r²SCAN's structures, in the DFT code, 3 runs (168 atoms): 1,357 to 1,856 s each on 16 vCPUs (AMD EPYC)."]}